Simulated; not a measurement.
{"film": "amorphous InGaZnO₄ of low density (4.75 g/cm³)", "defect": "an added N₂ molecule", "series": "N₂ molecules in amorphous InGaZnO₄ of low density (4.75 g/cm³), from site to site", "method": "Plane-wave PAW DFT in our DFT code, at the one k-point (¼, ¼, ¼) and at the film's own fixed lattice. r²SCAN found the structures, with the middle of a smooth cutoff at 330 eV in the searches and then at 540 eV. HSE06, DD-PBE0 and HISS are single points at those structures, at 510 eV. DD-PBE0 has 1/ε∞ = 0.337 of exact exchange, by the film's calculated ε∞, and HISS is a double range-separated hybrid. An even number of electrons was relaxed without spin, and then tested for a lower magnetic state in r²SCAN, but not in the hybrids. \"HSE06, relaxed\" is no single point, but has each structure converged again in HSE06. At each charge DFT relaxed starting structures about the site. Where a first round of those gave a form of the wanted sort, with an even number of electrons, a learned potential proposed more. The lowest form of that sort was taken, which needn't be the lowest in the cell. Where hops were searched, it then settled, step by step, into any lower minimum that it reaches with its charge kept, either over less than 0.2 eV or, if that minimum is no hop away, by a way no higher than its lowest hop. The film wasn't annealed about it. Only whole, neutral N₂ was searched. The first starts lay within about 3.5 Å of the chosen O, and were followed wherever they relaxed to. No dispersion correction was added, which would lower a molecule's energy in the film. Its turning and rattling are treated as harmonic vibrations, which is crude in a wide void. A formation energy counts from the free molecule at rest. The edges are from a 2×2×2 mesh through Γ. Electrons that spread over more than a quarter of the atoms are the band's, and give no value. Atoms' charges and spins, lengths and harmonic wavenumbers are r²SCAN's, the last with all but the defect's own atoms held. A free energy adds the ideal gases, those atoms' modes and an O₂'s spin states, less the chosen O's three modes for each O of the film that those atoms include or replace, and no other change in the film's vibrations or edges. To see whether the glass itself had relaxed, each of r²SCAN's forms was undone and relaxed, which can miss a gain. A form one hop away wasn't, and may include one. It's the end of a hop that was recorded, and others may end lower. In, Ga and Zn count as bonded to O, F or N within 2.65, 2.35 and 2.5 Å, and to Cl within 0.35 more. Two anions are bonded within 2.1 Å, or 2.3 with Cl. A metal's count of O leaves out an added O₂. Its bond to O is broken or made if it passes that length by 0.15 Å on both sides. Coordinates are in Å from the middle of the defect's anions, or from the O that has most of a lone hole, as are a form's distances to the chosen site and to other forms. The film's change leaves out any atom that is added or taken out, with its bonds.", "film's_making": "The film is modelled by 8 cubic, periodic and stoichiometric cells of 168 atoms, with no surface and no hydrogen of their own. A learned potential cooled each from a melt, at 10 K/ps from 1,900 to 700 K, in a swollen box that it then released, which left it less dense, with wider voids. r²SCAN relaxed the cells to zero pressure, though a cube keeps a shear stress of about 1 GPa, and aged them: it put a vacancy (neutral, and +2) or a proton at each O, or a hydride beside each metal atom, relaxed, undid that and relaxed again, and kept any form that was over 0.04 eV lower with no O–O or metal–metal bond. A wider search can still find lower ones. A sputtered or ALD film isn't made so, and its structure may differ.", "known_errors": "At 30 sites of ten such defects in three compositions, r²SCAN's search was repeated with up to twice the starts and other random shakes. Of their 55 forms, 51 kept their energy within 0.05 eV. The other four differed by 0.3 to 0.5 eV (20 to 35% of r²SCAN's mean gap), two each way, so a search can miss a lower form. In cells four times as large, relaxed again in r²SCAN at the lower cutoff and with no new search, 55 formation energies moved by 0.13 eV, and 39 levels by 0.12 (root mean squares; both about 9% of that gap). Those of charged added O, of two holes and of two trapped electrons moved by up to 0.5. At the same structures, 16 r²SCAN levels differed in VASP by 0.04 eV, and 47 formation energies by 0.08 (root mean squares; 3 and 6% of that gap).", "lab_check": "No energy or level of this defect in an amorphous film was compared with a measurement, so those and their trends with composition are unchecked.", "cell": {"atoms": "In24 Ga24 Zn24 O96", "side_Å": 13.98, "film's_density_g/cm³": 4.75}, "site": "cell 8, site 75, an O that was chosen beside its cell's widest void", "cell's_gap_eV": {"r²SCAN": 1.48, "HSE06": 2.58, "DD-PBE0": 4.12, "HISS": 3.45, "HSE06, relaxed": 2.63}, "charges": [{"charge": "0", "starting_structures": "27", "it_is": "an N₂ molecule", "bonds": ["N–N at 1.092 Å"], "its_anions": [{"atom": "N", "its_metals_(and_how_many_O_each_has)": "Zn at 2.35 Å (3 O)", "Bader_charge_e": -0.09}, {"atom": "N", "its_metals_(and_how_many_O_each_has)": "none", "Bader_charge_e": 0.1}], "from_the_chosen_site_Å": 3.58, "film's_change": {"furthest_move": "Zn by 0.17 Å"}, "atoms_within_3.5_Å_xyz": "N -0.49 -0.04 -0.25; N 0.49 0.04 0.25; Zn -2.41 0.55 -1.45", "its_own_atoms'_wavenumbers_cm⁻¹": [2422, 151, 124, 91, 36, 15], "formation_energy_eV": {"r²SCAN": -0.21, "HSE06": -0.1, "DD-PBE0": -0.1, "HISS": -0.11}, "to_add_for_a_free_energy_eV": {"against": "1 bar of N₂", "100 °C": 0.42}}], "notes": ["At charge 0, relaxing in HSE06 led to another structure, with a move of 0.9 Å, so that has no value."], "note_on_the_runs": "A run of rough relaxations has up to four, with the time of all and the steps of the longest.", "run_times": ["rough r²SCAN relaxations of a search, in our DFT code, 8 runs (168 to 170 atoms): 104 to 2,186 s each on 4 vCPUs (AMD EPYC, Intel Xeon).", "relaxations with a learned potential, and not DFT (170 atoms): 8 s on one shared H100.", "r²SCAN relaxation and single point, in our DFT code, 2 runs (168 to 170 atoms): 263 to 417 s each on 8 vCPUs (AMD EPYC, Intel Xeon).", "single points in HSE06, DD-PBE0, HISS, with the search for lower states, in our DFT code (170 atoms): 65 s on one H100.", "HSE06 relaxation and single point, in our DFT code (170 atoms): 35 s on one H100.", "r²SCAN force constants by finite differences, in our DFT code, 2 runs (168 to 170 atoms): 505 to 812 s each on 8 vCPUs (Intel Xeon).", "the molecule N₂ in each method, with its modes, in our DFT code (2 atoms): 230 s on 8 vCPUs (AMD EPYC).", "rough r²SCAN relaxations of a search, in our DFT code (168 atoms): 61 s on 8 vCPUs (AMD EPYC).", "single points in HSE06, DD-PBE0, HISS, with the search for lower states, in our DFT code (168 atoms): 52 s on one H200.", "HSE06 relaxation and single point, in our DFT code (168 atoms): 23 s on one H200.", "single points in r²SCAN, HSE06, DD-PBE0, HISS, with the search for lower states, in our DFT code (168 atoms): 151 s on one H200.", "single points in HSE06, with the search for lower states, in our DFT code (168 atoms): 49 s on one H200."]}